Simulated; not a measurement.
{"material": "I4/mmm TiAl₃(001) on Amm2 BaTiO₃(010)", "family": "metals on semiconductors and insulators", "design": {"substrate": "BaTiO3 Amm2", "film": "TiAl3", "fit": 1}, "method": "One abrupt interface between two stoichiometric slabs in vacuum, at 0 K, with the film strained to the substrate. Indices are on the axes of each space group's standard setting. Each crystal was relaxed beforehand in r²SCAN+rVV10 in VASP. The learned potential PET-MAD ranked its faces and endings, and with D3 chose the arrangement, and but for magnetic metals and some other magnets set the film's thinning and inner displacements and each slab's far face, which DFT holds as they are. r²SCAN+rVV10 in our DFT code (PAW, 480 eV, dipole correction) relaxed up to 6 Å on each side of the interface, and the same atoms of each slab alone, for up to three pairs of endings. The values are those of the pair with the highest work of separation less the cost of its two cuts, which is the potential's less what the bare slabs gain in DFT. Band edges are those of the unstrained bulk crystals in HSE06, plus any spin–orbit shift from r²SCAN in VASP, lined up by the atoms' potentials in each slab's middle, and followed to the interface along any field there.", "check_against_measurements": {"summary": "The barriers were compared with published measurements on 249 pairs, whatever face was measured and with a pair's two barriers related by its measured gap, and were 0.45 eV off for electrons and 0.53 for holes (root mean square), with the largest misses on wide gaps. Their differences between two substrates under one metal beat predicting none, though for electrons only narrowly without the gaps of over 5 eV, but those between two metals on one substrate didn't: they were 0.44 eV off against 0.38, though 70% of those measured at 0.2 eV or more had the right sign. The works were compared with those of 62 pairs, mostly from liquid drops on ceramics or glass and then raised by 28% (the median by which the solid metals' calculated surface energies exceed their liquids' measured surface tensions), and were 0.76 J/m² too high on average, most of all on nitrides, SiC and diamond, and their differences were worse than predicting none (1.04 against 0.54 J/m²). The dipole is unchecked. Where two metals' barriers were calculated to differ by 0.65 eV or more, the measured difference was typically a third of that, so a ranking of metals is the calculation's, and may not hold in real contacts. The 25 electron barriers that were calculated at 0.6 eV or less, with 1.5 eV or more for holes, were 0.5 eV too low on average. About a fifth of the library was added after this comparison: most of its magnets, ordered alloys and semimetals, every crystal of over 24 atoms, and those with Pr, Nd or a noble gas. Eleven electron barriers with those metals, seven of them Cr's, were then 0.77 eV off, or 0.43 without Cr on BN, which was 2.2 eV too low. Three more were stopped unfinished.", "properties": {"electron barrier": {"bar": "missed, with an error in a change of substrate of 0.63 eV, against a bar of 0.40 and 1.31 for predicting no change", "least_change_taken_as_resolved": "0.65 eV"}, "hole barrier": {"bar": "missed, with an error in a change of substrate of 0.80 eV, against a bar of 0.40 and 1.71 for predicting no change", "least_change_taken_as_resolved": "0.8 eV"}}, "failed": {"a barrier's change between two metals on one substrate": "an error of 0.44 eV, against a bar of 0.40 and 0.38 for predicting no change", "work of separation": "an error in a change of 1.04 J/m², against a bar of 0.45 and 0.54 for predicting no change"}}, "known_limit": "Against measurements of liquid metals on crystals with a gap, this method's works of separation did worse than predicting no change. They are those of ideal, clean faces, and can be many times the measured ones, above all on diamond, SiC and nitrides.", "warnings": ["Nothing tests how far the two crystals would react in time, or whether this interface could be grown. Other faces, endings or oxygen contents can give very different values."], "caution": "Some of these results are doubtful; see the notes after them.", "substrate": {"formula": "BaTiO3", "space_group": "Amm2", "lattice_lengths_A": [3.972, 5.668, 5.683], "face": "(010)", "cells_in_the_ending": 1, "outer_planes_before_relaxing": "O, BaTiO at 1.4 Å, O₂ at 2.8 Å (the cut goes through a plane of O₂, and leaves it partly filled, with O)", "on_the_relaxed_bare_face": "each element's outermost atom lies at a depth of 0.0 Å for O, 1.1 Å for Ba and 1.2 Å for Ti", "hse06_gap_eV": 3.52, "r2scan_rvv10_gap_without_spin_orbit_coupling_eV": 2.44, "spin_orbit_coupling_included": true, "bare_ionisation_energy_eV": 6.99, "bare_electron_affinity_eV": 3.48}, "film": {"formula": "TiAl3", "space_group": "I4/mmm", "lattice_lengths_A": [3.816, 3.816, 8.548], "face": "(001)", "cells_in_the_ending": 1, "outer_planes_before_relaxing": "TiAl, Al₂ at 2.1 Å", "on_the_relaxed_bare_face": "each element's outermost atom lies at a depth of 0.0 Å for Al and 0.1 Å for Ti", "note": "The lattice lengths are the unstrained crystal's, and the bare levels the strained film's.", "bare_work_function_eV": 4.28}, "fit": "3 cells of TiAl₃(001) on 2 of BaTiO₃(010), with [100] along [100], in 45.1 Å² and 106 atoms; the film is strained by +4.1% and −0.7% in the plane and −0.4% along its normal", "values": {"electron_barrier_eV": 0.15, "hole_barrier_eV": 3.36, "work_of_separation_J_per_m2": 1.68, "shortest_distance_across_A": 1.83, "interface_dipole_eV": 0.65}, "standard_errors": {"electron_barrier_eV": 0.2, "hole_barrier_eV": 0.2, "interface_dipole_eV": 0.2}, "definitions": {"electron_barrier_eV": "The substrate's conduction edge less the Fermi level.", "hole_barrier_eV": "The Fermi level less the substrate's valence edge.", "work_of_separation_J_per_m2": "The energy to part the interface into two relaxed slabs, with the film still strained.", "shortest_distance_across_A": "The shortest distance between an atom of the substrate and one of the film.", "interface_dipole_eV": "How far joining raises the film's levels against the substrate's, from where a common vacuum level puts them.", "standard_errors": "Rough allowances for tied endings, a field in a slab, charge in r²SCAN's bands or a semimetal's gap on the k-mesh. They aren't statistical, and leave out the method's own error."}, "search": ["the learned potential PET-MAD, with D3's dispersion, relaxed 32 placings of 2 pairs of endings, and has a work of separation of 1.66 J/m² for this one", "BaTiO₃ ends, before relaxing and in one cell of its face, in O, BaTiO at 1.4 Å, O₂ at 2.8 Å (the cut goes through a plane of O₂, and leaves it partly filled, with O)", "TiAl₃ ends, before relaxing and in one cell of its face, in TiAl, Al₂ at 2.1 Å"], "other_endings": ["in the same DFT with TiAl₃ ending in Al₂, TiAl at 2.1 Å, which ranks 0.38 J/m² behind: electron barrier 0.15 eV, hole barrier 3.37 eV, dipole +0.65 eV and work of separation 1.33 J/m², with a bare work function of 4.28 eV for TiAl₃ and Al–O nearest across (its joined cell's furthest atom, of O, moved 0.51 Å; less sure, for charge in r²SCAN's own bands)"], "bonding": "shortest distance across 1.83 Å (Al–O, the film's atom first); contacts within 1.17 times their covalent radii and 0.7 Å of both atoms' shortest: Al–O 4.4 per nm² at 1.83–1.85 Å, Ti–O 8.9 per nm² at 2.00–2.34 Å, Al–Ti 2.2 per nm² at 3.24 Å, Al–Ba 2.2 per nm² at 3.60 Å", "structure": {"cell_A": [[3.972, 0.0, 0.0], [0.0, 11.367, 0.0], [0.0, 0.0, 44.8]], "symbols": "O Ba Ti O O O Ba Ti O O O Ba Ti O O O Ba Ti O O O Ba Ti O O O Ba Ti O O O Ba Ti O O O Ba Ti O O O Ba Ti O O O Ba Ti O O O Ba Ti O O O Ba Ti O O O Ba Ti O O O Ba Ti O O Al Al Ti Al Al Al Ti Al Al Al Ti Al Al Al Ti Al Al Al Ti Al Al Al Ti Al Al Al Ti Al Al Al Ti Al Al Al Ti Al", "substrate_atoms": 70, "positions_from_the_learned_potential_A": [[1.98, 1.42, 6.75], [0.0, 0.01, 7.81], [2.0, 2.63, 8.0], [3.97, 3.01, 7.91], [1.99, 1.51, 9.42], [1.98, 4.43, 9.3], [0.0, 2.85, 10.8], [1.99, 5.6, 10.74], [3.97, 0.06, 10.75], [1.99, 4.35, 12.16], [1.99, 1.51, 12.21], [0.0, 0.01, 13.6], [1.99, 2.78, 13.6], [0.0, 2.92, 13.6], [1.99, 1.51, 14.99], [1.99, 4.35, 15.04], [0.0, 2.85, 16.43], [1.99, 5.62, 16.43], [0.0, 0.08, 16.43], [1.99, 4.35, 17.83], [1.99, 1.51, 17.88], [0.0, 0.01, 19.27], [1.99, 2.78, 19.27], [0.0, 2.92, 19.27], [1.99, 1.47, 20.73], [1.99, 4.31, 20.74], [3.97, 2.9, 22.1], [1.98, 5.71, 22.02], [0.0, 0.07, 22.19], [1.96, 4.32, 23.59], [1.96, 1.51, 23.66], [3.94, 0.07, 24.83], [2.02, 2.97, 24.96], [3.89, 3.14, 25.23], [1.49, 1.64, 26.48], [1.98, 7.1, 6.75], [0.0, 5.69, 7.81], [2.0, 8.31, 8.0], [3.97, 8.7, 7.91], [1.99, 7.2, 9.42], [1.98, 10.12, 9.3], [0.0, 8.54, 10.8], [1.99, 11.28, 10.74], [3.97, 5.75, 10.75], [1.99, 10.04, 12.16], [1.99, 7.2, 12.21], [0.0, 5.69, 13.6], [1.99, 8.47, 13.6], [0.0, 8.6, 13.6], [1.99, 7.2, 14.99], [1.99, 10.04, 15.04], [0.0, 8.53, 16.43], [1.99, 11.31, 16.43], [0.0, 5.76, 16.43], [1.99, 10.04, 17.83], [1.99, 7.2, 17.88], [0.0, 5.69, 19.27], [1.99, 8.47, 19.27], [0.0, 8.6, 19.27], [1.99, 7.16, 20.68], [1.99, 10.02, 20.79], [0.01, 8.58, 22.08], [1.97, 0.04, 22.08], [0.01, 5.74, 22.07], [1.99, 10.0, 23.69], [2.01, 7.2, 23.49], [0.03, 5.79, 24.72], [2.06, 8.51, 24.92], [0.05, 8.54, 25.19], [1.96, 6.95, 26.23], [2.55, 3.93, 38.04], [0.57, 5.82, 38.05], [0.57, 3.92, 36.03], [2.56, 5.82, 35.96], [0.57, 5.82, 33.9], [2.56, 3.92, 33.88], [2.56, 5.83, 31.7], [0.57, 3.97, 31.79], [2.53, 3.93, 29.65], [0.49, 5.81, 29.47], [0.56, 8.08, 27.29], [2.26, 5.64, 27.46], [2.55, 0.14, 38.04], [0.57, 2.03, 38.05], [0.57, 0.13, 36.03], [2.56, 2.03, 35.96], [0.57, 2.03, 33.9], [2.56, 0.13, 33.88], [2.56, 2.07, 31.82], [0.57, 0.12, 31.86], [2.55, 0.12, 29.85], [0.57, 2.02, 29.82], [0.47, 3.53, 27.36], [2.55, 1.9, 27.96], [2.55, 7.71, 38.04], [0.57, 9.61, 38.05], [0.57, 7.71, 36.03], [2.56, 9.61, 35.96], [0.57, 9.61, 33.9], [2.56, 7.71, 33.88], [2.56, 9.56, 31.79], [0.57, 7.67, 31.74], [2.53, 7.72, 29.54], [0.56, 9.61, 29.72], [0.61, 0.23, 27.77], [2.52, 9.82, 27.72]], "relaxed_positions_A": [[1.98, 1.42, 6.75], [0.0, 0.01, 7.81], [2.0, 2.63, 8.0], [3.97, 3.01, 7.91], [1.99, 1.51, 9.42], [1.98, 4.43, 9.3], [0.0, 2.85, 10.8], [1.99, 5.6, 10.74], [3.97, 0.06, 10.75], [1.99, 4.35, 12.16], [1.99, 1.51, 12.21], [0.0, 0.01, 13.6], [1.99, 2.78, 13.6], [0.0, 2.92, 13.6], [1.99, 1.51, 14.99], [1.99, 4.35, 15.04], [0.0, 2.85, 16.43], [1.99, 5.62, 16.43], [0.0, 0.08, 16.43], [1.99, 4.35, 17.83], [1.99, 1.51, 17.88], [0.0, 0.01, 19.27], [1.99, 2.78, 19.27], [0.0, 2.92, 19.27], [1.98, 1.45, 20.73], [1.99, 4.29, 20.76], [3.98, 2.88, 22.08], [1.99, 5.71, 22.02], [-0.0, 0.07, 22.19], [2.0, 4.25, 23.69], [1.99, 1.51, 23.68], [3.9, -0.02, 24.84], [2.01, 2.88, 24.99], [4.01, 3.14, 25.44], [1.76, 1.25, 26.4], [1.98, 7.1, 6.75], [0.0, 5.69, 7.81], [2.0, 8.31, 8.0], [3.97, 8.7, 7.91], [1.99, 7.2, 9.42], [1.98, 10.12, 9.3], [0.0, 8.54, 10.8], [1.99, 11.28, 10.74], [3.97, 5.75, 10.75], [1.99, 10.04, 12.16], [1.99, 7.2, 12.21], [0.0, 5.69, 13.6], [1.99, 8.47, 13.6], [0.0, 8.6, 13.6], [1.99, 7.2, 14.99], [1.99, 10.04, 15.04], [0.0, 8.53, 16.43], [1.99, 11.31, 16.43], [0.0, 5.76, 16.43], [1.99, 10.04, 17.83], [1.99, 7.2, 17.88], [0.0, 5.69, 19.27], [1.99, 8.47, 19.27], [0.0, 8.6, 19.27], [1.99, 7.13, 20.69], [1.98, 10.0, 20.79], [0.0, 8.56, 22.08], [1.97, 0.01, 22.06], [0.01, 5.72, 22.09], [1.97, 9.95, 23.69], [1.99, 7.16, 23.5], [0.01, 5.76, 24.73], [2.04, 8.47, 24.92], [0.0, 8.48, 25.2], [1.88, 6.94, 26.22], [2.58, 4.03, 38.11], [0.6, 5.92, 38.11], [0.6, 4.03, 36.1], [2.58, 5.92, 36.02], [0.59, 5.92, 33.97], [2.58, 4.02, 33.95], [2.58, 5.93, 31.79], [0.6, 4.05, 31.86], [2.55, 4.04, 29.75], [0.53, 5.92, 29.59], [0.64, 8.08, 27.41], [2.35, 5.84, 27.61], [2.58, 0.24, 38.11], [0.6, 2.13, 38.11], [0.6, 0.24, 36.1], [2.58, 2.13, 36.02], [0.59, 2.13, 33.97], [2.58, 0.24, 33.95], [2.58, 2.16, 31.86], [0.6, 0.23, 31.9], [2.57, 0.24, 29.86], [0.57, 2.14, 29.8], [0.32, 3.82, 27.4], [2.47, 2.07, 27.9], [2.58, 7.82, 38.11], [0.6, 9.71, 38.11], [0.6, 7.81, 36.1], [2.58, 9.71, 36.02], [0.59, 9.71, 33.97], [2.58, 7.81, 33.95], [2.58, 9.68, 31.84], [0.6, 7.79, 31.82], [2.57, 7.8, 29.65], [0.61, 9.7, 29.79], [0.69, 0.25, 27.76], [2.58, 9.81, 27.82]], "largest_force_eV_per_A": 0.017}, "notes_on_the_results": {"warnings": ["BaTiO₃'s bare levels, and so the dipole, are those of its partly filled plane, and may be far from a real surface's. So may the line-up, where the crystals hardly bond.", "The Fermi level has reached r²SCAN's own conduction band, whose carriers hold it back, so the barriers are less sure. The edges are read just behind the relaxed atoms."]}, "run_times": ["structure search with the learned potential PET-MAD and D3 (106 atoms): 265 s on 16 vCPUs (AMD EPYC).", "r²SCAN+rVV10 potentials and edges of a bulk crystal in our DFT code (5 atoms): 17 s on 16 vCPUs (Intel Xeon).", "HSE06 band edges of a bulk crystal in our DFT code (5 atoms): 19 s on 16 vCPUs (Intel Xeon).", "r²SCAN+rVV10 relaxation of a slab in our DFT code, 5 runs (36 to 106 atoms): 19 to 404 s each on 16 vCPUs (AMD EPYC, Intel Xeon).", "r²SCAN+rVV10 single point of a slab in our DFT code, 5 runs (36 to 106 atoms): 19 to 239 s each on 16 vCPUs (AMD EPYC, Intel Xeon)."]}